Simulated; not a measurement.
{"property": "local vibrational modes of a defect", "host": "monoclinic ZrO₂", "formula": "ZrO2", "defect": "C on a site of O paired with Hf on a site of Zr", "symbol": "C_O–Hf_Zr", "charge": "+4", "space_group_of_the_host": "P2_1/c", "series": ["Local modes of C on a site of O paired with another defect, in monoclinic ZrO₂", "Local modes of C_O–Hf_Zr in monoclinic ZrO₂, by charge", "Local modes of C_O–Hf_Zr(+4) across hosts"], "method": "Every value is calculated by DFT, and not measured, in the plane-wave PAW program VASP 6.6.1, and is in the meta-GGA r²SCAN unless it's under another method's name. The cell has 72 sites, on the lattice of r²SCAN in our DFT code, with one mean-value k-point, a cutoff of 500 eV and the PAW files C_GW_new, Hf_sv_GW, O_GW_new and Zr_sv_GW. Its charge has a uniform background, and its forces no correction for that. Each run began with a rough one in PBEsol, from neutral atoms, whose mismatch in charge can set off a BRMIX warning there. The form and spin that it starts from were the lowest at this charge in HSE06, in a search of many sites, shapes and spins in our DFT code, on an earlier build, in which this charge is stable for some Fermi levels. That leaves out states whose carrier spreads into the host's bands. Such a search misses a lower form in about 4% of cases. r²SCAN relaxed that start, and moved the light atom (C#1) by ±0.02 Å along three axes. The other force constants began as the perfect supercell's in r²SCAN, with guessed springs for new bonds. Those that a local mode needs were then calculated, by further moves along it, until at least 95% of it lay along calculated moves. That analysis is by our own code. To compare methods, the screened hybrid HSE06 and the GGAs PBEsol and RPBE were each set to relax the defect in that cell, and to move it there along the highest of those modes, up to three (only the highest of a degenerate set), allowing for a small change in their shape. All keep that one lattice. Each method's own would change its values. There is no dispersion term, spin–orbit coupling, temperature or zero-point expansion of the lattice.", "lab_check": "For modes of heavier atoms, r²SCAN passed a check against 45 measured lines in semiconductors, with none in an oxide. It found no mode for one. Its harmonic values of the rest were 2.0% off on average and 9% at worst, and its changes between defects in one host were 8% off, with the right sign in 269 of the 270 that were over 3%. HSE06 was about 2% off, and PBEsol and RPBE 3 to 4% too low. Over both H and heavier atoms, 45 isotope shifts were 4.6% off. Most of the measured lines were read in abstracts, reviews and tables, and no mode in a gap of the host's bands was among them.", "known_error": "In 95 defects in oxides, nitrides and other crystals with wide gaps, a cell of about twice this size changed local modes by 0.5% on average and 2.6% at most, but for one that relaxed otherwise. A 2×2×2 k-mesh changed those of about 120 defects by 0.2% on average and 3% at most. Harder PAW files at 950 eV changed 115 defects' modes by 0.5% on average and 7% at most. Moving every atom changed three defects' by at most 0.2%. A mode near a band's edge can count as local in one cell and not in another, and one can be missed if it's weakly localised, above all in a gap, or if it lies mostly on a displaced neighbour. Under 1,000 cm⁻¹ HSE06's values, which come from its forces, are now and then rough. ", "definitions": "A local mode here lies outside the perfect crystal's phonon bands (over 1% above their top, or in a gap and 2.5% clear of them), and has at least 30% of its kinetic energy on the light atoms and their neighbours. The defect's other atoms may have modes of their own, which are given apart, and only where they were calculated and lie over 2% above the bands. The point group is that of the atoms within about 3 Å of the defect, to 0.05 Å. Modes that it makes degenerate are given as one, at their mean, since the cell's shape and its k-points can split them, and can lower the point group too. Wavenumbers are harmonic unless they're called anharmonic, and are for each element's commonest isotope. Whether a mode shows in infrared absorption or Raman scattering isn't calculated. A light atom's force constants and own wavenumbers are with every other atom held, along its three principal axes, and aren't lines of a spectrum. Its quartiles are those of the wavenumbers among which its kinetic energy along that axis is shared once all atoms move. Inside the host's bands these are rough, since they rest mostly on the perfect crystal's force constants, and are no sharp lines. A small v is a vacancy.", "notes": ["In the search this charge was stable over less than 0.15 eV of Fermi levels in HSE06, so it may not occur in equilibrium.", "In the search r²SCAN preferred a somewhat different structure, so in r²SCAN this one may be metastable."], "structure_in_r²SCAN": {"shape": "One Hf lies 0.30 Å from a 7-fold site of Zr, with 6 O at 2.01 to 2.28 Å. One C lies between the sites, with 2 O at 1.30 to 1.33 Å and 2 Zr at 2.38 to 2.67 Å. A 3-fold site of O is empty, 2.35 Å from the Hf and 2.19 Å from the C. Those two atoms are 3.22 Å apart.", "point_group": "C1", "atoms_Å": {"C#1": "0.000 0.000 0.000", "O#2": "0.095 -0.828 -0.997", "O#3": "0.658 1.117 -0.273", "Zr#4": "-1.584 -0.507 1.703", "Zr#5": "2.295 -0.011 -1.357", "Hf#6": "1.685 2.410 1.301"}, "largest_force_left_eV/Å": 0.003}, "electrons_in_r²SCAN": {"net_spin_μB": 0, "least_gap_within_one_spin_at_the_k_point_eV": 3.31, "energies_of_other_net_spins_above_it_unrelaxed_eV": {"2 μB": 2.68}}, "top_of_the_host's_phonon_bands_in_r²SCAN": "806 cm⁻¹, from the force constants of a perfect cell of 144 sites. Those lack the long-range field of the longest longitudinal optical waves, which may lie higher, or in a gap. Without that field a gap among the optical bands can also close, and a mode in it then isn't listed.", "local_modes": [{"r²SCAN_wavenumber_cm⁻¹": 1305, "degeneracy": 1, "lies": "62% above the host's phonon bands", "shares_of_its_kinetic_energy": {"C#1": 0.61, "O#2": 0.29, "O#3": 0.09}, "moves_for_a_longest_of_1": {"C#1": "-0.42 0.09 0.90", "O#2": "0.07 -0.35 -0.49", "O#3": "0.18 0.26 -0.12"}, "changes_of_bonds_with_those_moves": {"C#1–O#2": 1.38, "C#1–O#3": 0.65, "C#1–Zr#4": -0.92, "C#1–Zr#5": 0.83}, "isotopes_in_r²SCAN": [{"change": "¹³C in place of ¹²C at C#1", "wavenumber_cm⁻¹": 1274, "shift_cm⁻¹": -30.6}, {"change": "¹⁸O in place of ¹⁶O at O#2", "wavenumber_cm⁻¹": 1284, "shift_cm⁻¹": -20.3}], "by_method_cm⁻¹": {"r²SCAN": 1305, "HSE06": 1358, "PBEsol": 1281, "RPBE": 1275}, "methods'_range_as_%_of_their_mean": 6.3}, {"r²SCAN_wavenumber_cm⁻¹": 1189, "degeneracy": 1, "lies": "47% above the host's phonon bands", "motion": "C#1 moves to and fro between O#2 and O#3, lengthening one distance as it shortens the other: an asymmetric stretch.", "shares_of_its_kinetic_energy": {"C#1": 0.65, "O#3": 0.24, "O#2": 0.09}, "moves_for_a_longest_of_1": {"C#1": "-0.36 -0.93 -0.06", "O#2": "0.01 0.24 0.20", "O#3": "0.27 0.44 -0.11"}, "changes_of_bonds_with_those_moves": {"C#1–O#2": -0.92, "C#1–O#3": 1.48, "C#1–Zr#4": -0.4, "C#1–Zr#5": 0.28}, "isotopes_in_r²SCAN": [{"change": "¹³C in place of ¹²C at C#1", "wavenumber_cm⁻¹": 1159, "shift_cm⁻¹": -30.2}, {"change": "¹⁸O in place of ¹⁶O at O#3", "wavenumber_cm⁻¹": 1172, "shift_cm⁻¹": -16.8}], "by_method_cm⁻¹": {"r²SCAN": 1189, "HSE06": 1254, "PBEsol": 1187, "RPBE": 1159}, "methods'_range_as_%_of_their_mean": 8.0}, {"r²SCAN_wavenumber_cm⁻¹": 853, "degeneracy": 1, "lies": "6% above the host's phonon bands, but so near them that the longest longitudinal optical waves, which the cell lacks, may reach it", "shares_of_its_kinetic_energy": {"O#3": 0.43, "O#2": 0.39, "C#1": 0.14}, "moves_for_a_longest_of_1": {"C#1": "0.34 0.09 -0.54", "O#2": "-0.39 -0.87 -0.05", "O#3": "0.15 0.83 0.54"}, "changes_of_bonds_with_those_moves": {"C#1–O#2": 0.18, "C#1–O#3": 0.3, "C#1–Zr#4": 0.66, "C#1–Zr#5": -0.59}, "isotopes_in_r²SCAN": [{"change": "¹³C in place of ¹²C at C#1", "wavenumber_cm⁻¹": 848, "shift_cm⁻¹": -4.9}], "by_method_cm⁻¹": {"r²SCAN": 853, "HSE06": 863, "PBEsol": 824, "RPBE": 832}, "methods'_range_as_%_of_their_mean": 4.5}], "light_atoms_in_r²SCAN": [{"atom": "C#1", "neighbours_Å": {"O#2": 1.299, "O#3": 1.325, "Zr#4": 2.381, "Zr#5": 2.666}, "principal_axes": [{"axis": "0.49 0.05 -0.87", "force_constant_eV/Å²": 51.4, "own_wavenumber_cm⁻¹": 1079, "quartiles_cm⁻¹": [710, 1300, 1300]}, {"axis": "-0.25 -0.95 -0.20", "force_constant_eV/Å²": 42.1, "own_wavenumber_cm⁻¹": 977, "quartiles_cm⁻¹": [260, 1190, 1190]}, {"axis": "0.83 -0.32 0.45", "force_constant_eV/Å²": 12.2, "own_wavenumber_cm⁻¹": 527, "quartiles_cm⁻¹": [430, 560, 600]}]}], "bonds_by_method_Å": {"mean from C#1 to O#2 and O#3": {"r²SCAN": 1.312, "HSE06": 1.303, "PBEsol": 1.316, "RPBE": 1.322}}, "host_crystal": {"primitive_cell_Å": ["5.1534 0.0000 -0.0098", "0.0000 5.2249 0.0000", "-0.8617 0.0000 5.2606"], "supercell_matrices": {"72 sites": [[-1, 1, 1], [-1, -1, 1], [1, 0, 2]]}}, "run_times": ["r²SCAN relaxation, force constants and local modes, in VASP, in the small cell (72 atoms): 2,569 s on 16 vCPUs (AMD EPYC).", "HSE06 relaxation and displacements, in VASP, in the small cell (72 atoms): 4,288 s on 32 vCPUs (AMD EPYC).", "PBEsol relaxation and displacements, in VASP, in the small cell (72 atoms): 915 s on 16 vCPUs (Intel Xeon).", "RPBE relaxation and displacements, in VASP, in the small cell (72 atoms): 1,229 s on 16 vCPUs (AMD EPYC).", "r²SCAN single point at another spin, in VASP, in the small cell (72 atoms): 167 s on 16 vCPUs (AMD EPYC)."]}